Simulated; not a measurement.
{"series": "Adsorption of ClF3 on H-ended Si", "what_changes": "the face", "about": "These values are gathered from the members' own records, and the series may have further members that aren't given here. A pair of members is compared in the methods that have both. The methods disagree on it if two put it in opposite orders, each by more than any stated margin, and it's otherwise too close to tell if one is within that margin. Signs are counted likewise. A percentage is null where the mean size is within the margin. Agreement between methods doesn't show that they're right.", "quantities": [{"quantity": "adsorption energy, in eV", "methods_and_checks": ["Plane-wave PAW DFT, with one adsorbate in a periodic slab's cell. A learned potential proposed the poses, r²SCAN+rVV10 relaxed the best, and the other functionals took its lowest structure, which they relaxed again on metals and left as it was elsewhere, so another form may be lower in them. Each value is for the lowest structure found in which the adsorbate stays whole, counted from the clean slab and the free adsorbate, and is negative for binding. A member that reacted in every start, or in effect in its lowest structure, is missing. Reactions weren't searched for and no barrier was calculated, so a member with no remark on a lower product may be only metastable too. Members can also differ in their cell, as each one's coverage shows, and unlike surfaces in their slab's thickness and in how fully they're ended."], "members": [{"member": "Si(100)-(2×1), with one H on each dimer atom", "note": "0.8 per nm²; Cl partly bonded to the surface's H at 1.94 Å; the search also met a lower product of a reaction, at -11.08 eV in r²SCAN+rVV10; its class is unchecked against measurements", "r²SCAN+rVV10": -0.44, "rev-vdW-DF2": -0.5, "RPBE-D3": -0.37, "HSE06-D3": -0.24, "ωB97M-V": -0.09}, {"member": "Si(110), with one H on each top Si atom", "note": "0.8 per nm²; Cl partly bonded to the surface's H at 2.01 Å; the search also met a lower product of a reaction, at -10.94 eV in r²SCAN+rVV10; its class is unchecked against measurements", "r²SCAN+rVV10": -0.36, "rev-vdW-DF2": -0.41, "RPBE-D3": -0.33, "HSE06-D3": -0.21, "ωB97M-V": -0.07}, {"member": "Si(111), with one H on each top Si atom", "note": "0.9 per nm²; Cl partly bonded to the surface's H at 1.96 Å; the search also met a lower product of a reaction, at -6.10 eV in r²SCAN+rVV10; its class is unchecked against measurements", "r²SCAN+rVV10": -0.34, "rev-vdW-DF2": -0.39, "RPBE-D3": -0.31, "HSE06-D3": -0.19, "ωB97M-V": -0.03}], "agreement": {"margin": 0.05, "all methods": {"on_each_member's_sign": {"agree": 2, "disagree": 0, "too_close_to_tell": 1}, "on_each_pair's_order": {"agree": 0, "disagree": 0, "too_close_to_tell": 3}}, "rev-vdW-DF2 against r²SCAN+rVV10": {"on_each_member's_sign": {"agree": 3, "disagree": 0}, "on_each_pair's_order": {"agree": 2, "disagree": 0, "too_close_to_tell": 1}, "mean_difference": -0.0533, "mean_absolute_difference_as_percent_of_the_mean_size": 14.0, "mean_absolute_difference_in_changes_between_members_as_percent_of_their_mean_size": 10.0}, "RPBE-D3 against r²SCAN+rVV10": {"on_each_member's_sign": {"agree": 3, "disagree": 0}, "on_each_pair's_order": {"agree": 1, "disagree": 0, "too_close_to_tell": 2}, "mean_difference": 0.0433, "mean_absolute_difference_as_percent_of_the_mean_size": 11.4, "mean_absolute_difference_in_changes_between_members_as_percent_of_their_mean_size": 40.0}, "HSE06-D3 against r²SCAN+rVV10": {"on_each_member's_sign": {"agree": 3, "disagree": 0}, "on_each_pair's_order": {"agree": 0, "disagree": 0, "too_close_to_tell": 3}, "mean_difference": 0.167, "mean_absolute_difference_as_percent_of_the_mean_size": 43.9, "mean_absolute_difference_in_changes_between_members_as_percent_of_their_mean_size": 50.0}, "ωB97M-V against r²SCAN+rVV10": {"on_each_member's_sign": {"agree": 2, "disagree": 0, "too_close_to_tell": 1}, "on_each_pair's_order": {"agree": 1, "disagree": 0, "too_close_to_tell": 2}, "mean_difference": 0.317, "mean_absolute_difference_as_percent_of_the_mean_size": 83.3, "mean_absolute_difference_in_changes_between_members_as_percent_of_their_mean_size": 60.0}}}]}